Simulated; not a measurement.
{"series": "Sn clusters on Ru(0001), with a quarter layer of O in hcp hollows (2×2)", "what_changes": "the number of atoms", "about": "These values are gathered from the members' own records, and the series may have further members that aren't given here. A pair of members is compared in the methods that have both. The methods disagree on it if two put it in opposite orders, each by more than any stated margin, and it's otherwise too close to tell if one is within that margin. Signs are counted likewise. A percentage is null where the mean size is within the margin. Agreement between methods doesn't show that they're right.", "quantities": [{"quantity": "heaped less flat, for the whole cluster (positive if flat is lower), in eV", "methods_and_checks": ["Slab DFT in our DFT code, on the lowest flat and heaped clusters that a search with learned potentials and DFT found. Each semilocal method relaxed those, and any hybrid's or VASP's values are single points. A positive binding is a gain. One that breaks or much stretches a bond of the slab counts as reacted, and is used only where no other was found, or where most clusters react. A cluster is heaped if an atom sits on top of others, or stands over 1.2 Å above one and clearly further from the slab, so an upright one counts. Any other is called flat, and can be tilted, puckered or even three-dimensional. Either may be a saddle. This method missed our own marks against measurements. In r²SCAN+rVV10, dimers' binding on metals had a median error of 47% (0.09 eV; always guessing the measured median gives 34%), too strong in 6 of 14, with the right sign in 10 of 11 changes over 0.1 eV. Lone atoms' binding, nearly all on metals, had a median error of 26% (0.53 eV; always guessing the measured median gives 15%), too strong in 21 of 26, with the right sign in 48 of 62 changes over 0.1 eV. Whether the flat cluster of six is the lower gave the observed wetting in 50 of 59 pairs, and wrongly said 'wets' in 9 and 'does not wet' in 0, while guessing that metals alone are wetted gets 50. No nitride, silica or passivated face was among these. The search can miss a form's lowest cluster, and the slab, its mesh or a sheet's cell can be too small. A search of twice the effort from another seed, on 25 random pairs whose surface mostly stays intact, ended over 0.1 eV lower for 8 of 129 structures and as much higher for 1 (by at most 1.2 eV, or 11% of that one's binding against free atoms). It found 6 forms that the first hadn't, and missed 3. With a denser mesh (and a metal one layer thicker) or a wider sheet, the binding per atom of 12 clusters of four against free atoms moved by at most 0.09 eV (2%). Heaped less flat moved by at most 0.11 eV (10% of its mean size), but for one case whose new search missed the lowest heap, by 2.0 eV."], "members": [{"member": "2 atoms", "note": "Its own record lists doubts.", "r²SCAN+rVV10": 2.5, "RPBE": 1.98, "PBEsol": 2.59}, {"member": "4 atoms", "note": "Its own record lists doubts.", "r²SCAN+rVV10": 0.53, "RPBE": 0.42, "PBEsol": 0.57}, {"member": "5 atoms", "note": "Its own record lists doubts.", "r²SCAN+rVV10": 1.77, "RPBE": 1.5, "PBEsol": 1.76}, {"member": "6 atoms", "note": "Its own record lists doubts.", "r²SCAN+rVV10": 0.95, "RPBE": 0.73, "PBEsol": 0.99}], "agreement": {"margin": 0.05, "all methods": {"on_each_member's_sign": {"agree": 4, "disagree": 0}, "on_each_pair's_order": {"agree": 6, "disagree": 0}}, "RPBE against r²SCAN+rVV10": {"on_each_member's_sign": {"agree": 4, "disagree": 0}, "on_each_pair's_order": {"agree": 6, "disagree": 0}, "mean_difference": -0.28, "mean_absolute_difference_as_percent_of_the_mean_size": 19.5, "mean_absolute_difference_in_changes_between_members_as_percent_of_their_mean_size": 19.0}, "PBEsol against r²SCAN+rVV10": {"on_each_member's_sign": {"agree": 4, "disagree": 0}, "on_each_pair's_order": {"agree": 6, "disagree": 0}, "mean_difference": 0.04, "mean_absolute_difference_as_percent_of_the_mean_size": 3.1, "mean_absolute_difference_in_changes_between_members_as_percent_of_their_mean_size": 4.5}}}, {"quantity": "binding of the last atom, against a lone adatom, in eV", "methods_and_checks": ["Slab DFT in our DFT code, on the lowest flat and heaped clusters that a search with learned potentials and DFT found. Each semilocal method relaxed those, and any hybrid's or VASP's values are single points. A positive binding is a gain. One that breaks or much stretches a bond of the slab counts as reacted, and is used only where no other was found, or where most clusters react. A cluster is heaped if an atom sits on top of others, or stands over 1.2 Å above one and clearly further from the slab, so an upright one counts. Any other is called flat, and can be tilted, puckered or even three-dimensional. Either may be a saddle. This method missed our own marks against measurements. In r²SCAN+rVV10, dimers' binding on metals had a median error of 47% (0.09 eV; always guessing the measured median gives 34%), too strong in 6 of 14, with the right sign in 10 of 11 changes over 0.1 eV. Lone atoms' binding, nearly all on metals, had a median error of 26% (0.53 eV; always guessing the measured median gives 15%), too strong in 21 of 26, with the right sign in 48 of 62 changes over 0.1 eV. Whether the flat cluster of six is the lower gave the observed wetting in 50 of 59 pairs, and wrongly said 'wets' in 9 and 'does not wet' in 0, while guessing that metals alone are wetted gets 50. No nitride, silica or passivated face was among these. The search can miss a form's lowest cluster, and the slab, its mesh or a sheet's cell can be too small. A search of twice the effort from another seed, on 25 random pairs whose surface mostly stays intact, ended over 0.1 eV lower for 8 of 129 structures and as much higher for 1 (by at most 1.2 eV, or 11% of that one's binding against free atoms). It found 6 forms that the first hadn't, and missed 3. With a denser mesh (and a metal one layer thicker) or a wider sheet, the binding per atom of 12 clusters of four against free atoms moved by at most 0.09 eV (2%). Heaped less flat moved by at most 0.11 eV (10% of its mean size), but for one case whose new search missed the lowest heap, by 2.0 eV."], "members": [{"member": "2 atoms", "note": "Its own record lists doubts.", "r²SCAN+rVV10": -0.07, "RPBE": -0.21, "PBEsol": -0.03}, {"member": "3 atoms", "note": "Its own record lists doubts.", "r²SCAN+rVV10": 0.4, "RPBE": 0.22, "PBEsol": 0.4}, {"member": "4 atoms", "note": "Its own record lists doubts.", "r²SCAN+rVV10": -0.36, "RPBE": -0.38, "PBEsol": -0.32}, {"member": "5 atoms", "note": "Its own record lists doubts.", "r²SCAN+rVV10": 0.27, "RPBE": 0.06, "PBEsol": 0.26}, {"member": "6 atoms", "note": "Its own record lists doubts.", "r²SCAN+rVV10": -0.2, "RPBE": -0.4, "PBEsol": -0.2}], "agreement": {"margin": 0.05, "all methods": {"on_each_member's_sign": {"agree": 4, "disagree": 0, "too_close_to_tell": 1}, "on_each_pair's_order": {"agree": 9, "disagree": 0, "too_close_to_tell": 1}}, "RPBE against r²SCAN+rVV10": {"on_each_member's_sign": {"agree": 5, "disagree": 0}, "on_each_pair's_order": {"agree": 9, "disagree": 0, "too_close_to_tell": 1}, "mean_difference": -0.15, "mean_absolute_difference_as_percent_of_the_mean_size": 57.7, "mean_absolute_difference_in_changes_between_members_as_percent_of_their_mean_size": 22.1}, "PBEsol against r²SCAN+rVV10": {"on_each_member's_sign": {"agree": 4, "disagree": 0, "too_close_to_tell": 1}, "on_each_pair's_order": {"agree": 10, "disagree": 0}, "mean_difference": 0.014, "mean_absolute_difference_as_percent_of_the_mean_size": 6.9, "mean_absolute_difference_in_changes_between_members_as_percent_of_their_mean_size": 7.0}}}]}